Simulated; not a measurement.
{"series": "Selective deposition: each precursor on a layer of SiMe₃(NMe₂) [(dimethylamino)trimethylsilane] on bare Ir(111)", "what_changes": "the precursor", "about": "These values are gathered from the members' own records, and the series may have further members that aren't given here. A pair of members is compared in the methods that have both. The methods disagree on it if two put it in opposite orders, each by more than any stated margin, and it's otherwise too close to tell if one is within that margin. Signs are counted likewise. A percentage is null where the mean size is within the margin. Agreement between methods doesn't show that they're right.", "quantities": [{"quantity": "the whole precursor's adsorption energy on the full layer, in eV", "methods_and_checks": ["Plane-wave PAW DFT on slabs in the DFT code. Learned potentials proposed the structures, r²SCAN+rVV10 converged them, and any other method is a single point on those. Energies have no zero-point terms. Each member has the fastest of its searched reactions, by transition-state theory at 250 °C and 10 Pa, so the sort can change along the series. A product can fall back until its by-product leaves, or until a further step uses it up, which is assumed to take a second. An H atom that splits off an arriving molecule on a metal is assumed not to return. The layer is one packing in a small periodic cell, on an ideal slab, and a missing molecule repeats in every cell. A real layer has a range of gaps, and boundaries and dirt, and can spread aside to make room. A co-reactant can also change it, as by hydrolysing a silane's remaining ligands. So these numbers don't say whether a real film grows. No barrier in a layer has been checked against a measurement. Forty cases on layers were searched again, from another seed and with twice the effort. In r²SCAN+rVV10, 76 bound states moved by 0.06 eV on average (5% of the binding), and three were lower by 0.2 to 0.9 eV. 126 reactions' tops moved by 0.15 eV (13% of their mean distance from the gas's level): 12 were lower by 0.2 to 1.3 eV, and 14 higher by 0.2 to 1.0. So the fastest rate at 250 °C moved over a hundredfold on 17 of 75 faces. Both searches share their potentials and their rules for sites, and can miss the same path. These are calculated steps on ideal slabs, and no forecast of whether or where a film grows, even where the methods agree. A rule that we built on such steps called 22 of 50 published cases of selective deposition rightly (44%), where always saying “no selectivity” gets 25."], "members": [{"member": "Hf(NMe₂)₄ [tetrakis(dimethylamido)hafnium]", "rev-vdW-DF2": -0.71, "optB88-vdW": -1.02}, {"member": "HfCl₄ [hafnium tetrachloride]", "r²SCAN+rVV10": -1.14, "rev-vdW-DF2": -0.73, "optB88-vdW": -0.77}, {"member": "MoO₂Cl₂ [dichlorodioxomolybdenum]", "r²SCAN+rVV10": -1.01, "rev-vdW-DF2": -0.59, "optB88-vdW": -0.8}, {"member": "Ru(EtCp)₂ [bis(ethylcyclopentadienyl)ruthenium]", "rev-vdW-DF2": -0.75, "optB88-vdW": -1.03}]}, {"quantity": "the energy of the fastest reaction's top on the full layer, from the reactants, in eV", "methods_and_checks": ["Plane-wave PAW DFT on slabs in the DFT code. Learned potentials proposed the structures, r²SCAN+rVV10 converged them, and any other method is a single point on those. Energies have no zero-point terms. Each member has the fastest of its searched reactions, by transition-state theory at 250 °C and 10 Pa, so the sort can change along the series. A product can fall back until its by-product leaves, or until a further step uses it up, which is assumed to take a second. An H atom that splits off an arriving molecule on a metal is assumed not to return. The layer is one packing in a small periodic cell, on an ideal slab, and a missing molecule repeats in every cell. A real layer has a range of gaps, and boundaries and dirt, and can spread aside to make room. A co-reactant can also change it, as by hydrolysing a silane's remaining ligands. So these numbers don't say whether a real film grows. No barrier in a layer has been checked against a measurement. Forty cases on layers were searched again, from another seed and with twice the effort. In r²SCAN+rVV10, 76 bound states moved by 0.06 eV on average (5% of the binding), and three were lower by 0.2 to 0.9 eV. 126 reactions' tops moved by 0.15 eV (13% of their mean distance from the gas's level): 12 were lower by 0.2 to 1.3 eV, and 14 higher by 0.2 to 1.0. So the fastest rate at 250 °C moved over a hundredfold on 17 of 75 faces. Both searches share their potentials and their rules for sites, and can miss the same path. These are calculated steps on ideal slabs, and no forecast of whether or where a film grows, even where the methods agree. A rule that we built on such steps called 22 of 50 published cases of selective deposition rightly (44%), where always saying “no selectivity” gets 25."], "members": [{"member": "Hf(NMe₂)₄ [tetrakis(dimethylamido)hafnium]", "note": "Hf(NMe₂)₄ → C₈H₂₃HfN₄* + H*, by C–H scission.", "r²SCAN+rVV10": 0.24, "rev-vdW-DF2": 0.55, "optB88-vdW": 0.3}, {"member": "HfCl₄ [hafnium tetrachloride]", "note": "[C₅H₁₄NSi]* + HfCl₄ → Cl* + [C₅H₁₄NSi]HfCl₃*, where the inhibitor's group is in square brackets.", "rev-vdW-DF2": -0.32, "optB88-vdW": -0.41}, {"member": "MoO₂Cl₂ [dichlorodioxomolybdenum]", "note": "MoO₂Cl₂ → MoO₂Cl* + Cl*. Its top is a constrained structure, and no saddle. Somewhere on its path inhibitors have moved across the face, with no barrier calculated for that.", "r²SCAN+rVV10": -0.29, "rev-vdW-DF2": -0.06, "optB88-vdW": -0.28}, {"member": "Ru(EtCp)₂ [bis(ethylcyclopentadienyl)ruthenium]", "note": "Ru(EtCp)₂ → C₁₄H₁₇Ru* + H*, by C–H scission.", "r²SCAN+rVV10": 0.6, "rev-vdW-DF2": 0.84}]}, {"quantity": "the whole precursor's adsorption energy on the layer with one molecule missing, in eV", "methods_and_checks": ["Plane-wave PAW DFT on slabs in the DFT code. Learned potentials proposed the structures, r²SCAN+rVV10 converged them, and any other method is a single point on those. Energies have no zero-point terms. Each member has the fastest of its searched reactions, by transition-state theory at 250 °C and 10 Pa, so the sort can change along the series. A product can fall back until its by-product leaves, or until a further step uses it up, which is assumed to take a second. An H atom that splits off an arriving molecule on a metal is assumed not to return. The layer is one packing in a small periodic cell, on an ideal slab, and a missing molecule repeats in every cell. A real layer has a range of gaps, and boundaries and dirt, and can spread aside to make room. A co-reactant can also change it, as by hydrolysing a silane's remaining ligands. So these numbers don't say whether a real film grows. No barrier in a layer has been checked against a measurement. Forty cases on layers were searched again, from another seed and with twice the effort. In r²SCAN+rVV10, 76 bound states moved by 0.06 eV on average (5% of the binding), and three were lower by 0.2 to 0.9 eV. 126 reactions' tops moved by 0.15 eV (13% of their mean distance from the gas's level): 12 were lower by 0.2 to 1.3 eV, and 14 higher by 0.2 to 1.0. So the fastest rate at 250 °C moved over a hundredfold on 17 of 75 faces. Both searches share their potentials and their rules for sites, and can miss the same path. These are calculated steps on ideal slabs, and no forecast of whether or where a film grows, even where the methods agree. A rule that we built on such steps called 22 of 50 published cases of selective deposition rightly (44%), where always saying “no selectivity” gets 25."], "members": [{"member": "Hf(NMe₂)₄ [tetrakis(dimethylamido)hafnium]", "r²SCAN+rVV10": -3.06, "rev-vdW-DF2": -2.35, "optB88-vdW": -2.59}, {"member": "HfCl₄ [hafnium tetrachloride]", "r²SCAN+rVV10": -2.57, "rev-vdW-DF2": -2.1, "optB88-vdW": -2.2}, {"member": "MoO₂Cl₂ [dichlorodioxomolybdenum]", "r²SCAN+rVV10": -2.59, "rev-vdW-DF2": -2.04, "optB88-vdW": -2.07}, {"member": "Ru(EtCp)₂ [bis(ethylcyclopentadienyl)ruthenium]", "rev-vdW-DF2": -1.12, "optB88-vdW": -1.44}]}, {"quantity": "the energy of the fastest reaction's top on the layer with one molecule missing, from the reactants, in eV", "methods_and_checks": ["Plane-wave PAW DFT on slabs in the DFT code. Learned potentials proposed the structures, r²SCAN+rVV10 converged them, and any other method is a single point on those. Energies have no zero-point terms. Each member has the fastest of its searched reactions, by transition-state theory at 250 °C and 10 Pa, so the sort can change along the series. A product can fall back until its by-product leaves, or until a further step uses it up, which is assumed to take a second. An H atom that splits off an arriving molecule on a metal is assumed not to return. The layer is one packing in a small periodic cell, on an ideal slab, and a missing molecule repeats in every cell. A real layer has a range of gaps, and boundaries and dirt, and can spread aside to make room. A co-reactant can also change it, as by hydrolysing a silane's remaining ligands. So these numbers don't say whether a real film grows. No barrier in a layer has been checked against a measurement. Forty cases on layers were searched again, from another seed and with twice the effort. In r²SCAN+rVV10, 76 bound states moved by 0.06 eV on average (5% of the binding), and three were lower by 0.2 to 0.9 eV. 126 reactions' tops moved by 0.15 eV (13% of their mean distance from the gas's level): 12 were lower by 0.2 to 1.3 eV, and 14 higher by 0.2 to 1.0. So the fastest rate at 250 °C moved over a hundredfold on 17 of 75 faces. Both searches share their potentials and their rules for sites, and can miss the same path. These are calculated steps on ideal slabs, and no forecast of whether or where a film grows, even where the methods agree. A rule that we built on such steps called 22 of 50 published cases of selective deposition rightly (44%), where always saying “no selectivity” gets 25."], "members": [{"member": "Hf(NMe₂)₄ [tetrakis(dimethylamido)hafnium]", "note": "Hf(NMe₂)₄ → C₈H₂₃HfN₄* + H*, by C–H scission.", "r²SCAN+rVV10": -2.25, "rev-vdW-DF2": -1.52, "optB88-vdW": -1.67}, {"member": "HfCl₄ [hafnium tetrachloride]", "note": "HfCl₄ → HfCl₃* + Cl*.", "r²SCAN+rVV10": -2.08, "rev-vdW-DF2": -1.7, "optB88-vdW": -1.85}, {"member": "MoO₂Cl₂ [dichlorodioxomolybdenum]", "note": "MoO₂Cl₂ → MoO₂Cl* + Cl*.", "r²SCAN+rVV10": -2.62, "rev-vdW-DF2": -2.04, "optB88-vdW": -2.08}, {"member": "Ru(EtCp)₂ [bis(ethylcyclopentadienyl)ruthenium]", "note": "Ru(EtCp)₂ → Ru(EtCp)* + EtCp*. Its top is a constrained structure, and no saddle.", "r²SCAN+rVV10": -1.19, "rev-vdW-DF2": -0.73, "optB88-vdW": -0.8}]}]}